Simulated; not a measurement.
{"series": "Mo in place of Nb at the dislocations of Nb", "what_changes": "the dislocation", "about": "These values are gathered from the members' own records, and the series may have further members that aren't given here. A pair of members is compared in the methods that have both. The methods disagree on it if two put it in opposite orders, each by more than any stated margin, and it's otherwise too close to tell if one is within that margin. Signs are counted likewise. A percentage is null where the mean size is within the margin. Agreement between methods doesn't show that they're right.", "quantities": [{"quantity": "the binding energy at the best place found, in eV (positive for attraction)", "methods_and_checks": ["Plane-wave PAW DFT, on periodic arrays of dislocations 1 to 4 nm apart. PBEsol relaxed the structures, or RPBE those of Fe, Co and Ni, and the other methods are single points. This kind of calculation narrowly missed its check against measurements. r²SCAN gave 9 of 13 bindings within a factor of 1.5 (median error 18%), while H in Al, N in Fe, O in Ta and Ag in Al were 36 to 70% too weak. Differences between like cases had 13 of 16 signs right, but a median error of 53%, where 50% was allowed. That covers only the hosts Al, Fe, Ni, Cu, Ag, Ta and W."], "members": [{"member": "1/2⟨111⟩ edge dislocation", "note": "Its record lists doubts.", "PBEsol": 0.01, "r²SCAN": 0.0, "RPBE": 0.01}, {"member": "1/2⟨111⟩ screw dislocation", "note": "Its record lists doubts.", "PBEsol": -0.01, "r²SCAN": -0.01, "RPBE": -0.01}, {"member": "1/2⟨111⟩ 71° mixed dislocation", "PBEsol": 0.03, "r²SCAN": 0.02, "RPBE": 0.04}], "agreement": {"margin": 0.03, "all methods": {"on_each_member's_sign": {"agree": 0, "disagree": 0, "too_close_to_tell": 3}, "on_each_pair's_order": {"agree": 0, "disagree": 0, "too_close_to_tell": 3}}, "r²SCAN against PBEsol": {"on_each_member's_sign": {"agree": 0, "disagree": 0, "too_close_to_tell": 3}, "on_each_pair's_order": {"agree": 0, "disagree": 0, "too_close_to_tell": 3}, "mean_difference": -0.00667, "mean_absolute_difference_as_percent_of_the_mean_size": null, "mean_absolute_difference_in_changes_between_members_as_percent_of_their_mean_size": null}, "RPBE against PBEsol": {"on_each_member's_sign": {"agree": 0, "disagree": 0, "too_close_to_tell": 3}, "on_each_pair's_order": {"agree": 1, "disagree": 0, "too_close_to_tell": 2}, "mean_difference": 0.00333, "mean_absolute_difference_as_percent_of_the_mean_size": null, "mean_absolute_difference_in_changes_between_members_as_percent_of_their_mean_size": null}}}]}